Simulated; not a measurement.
{"property": "how strain changes a point defect's energies", "host": "α-quartz", "formula": "SiO2", "defect": "C on a site of Si paired with N on a site of O", "symbol": "C_Si–N_O", "method": "Plane-wave PAW DFT in our DFT code, in a supercell of 144 sites with one k-point away from Γ, Gaussian smearing of 0.01 eV and no symmetry, at 0 K and without vibrations, dispersion or spin–orbit coupling. Each charge starts from its own lowest site, structure and spin, which a search of many sites, rebonded shapes and random moves had found in r²SCAN and HSE06, without strain and with an older build. HSE06 relaxed the atoms to 0.005 eV/Å without strain, and to 0.01 at each strain of the series. DD-r²SCAN and r²SCAN each moved the atoms again, without strain. Each method has its own lattice and elastic constants, and its cutoff's middle is 510 eV in HSE06, 570 eV in DD-r²SCAN and 570 eV in r²SCAN. DD-r²SCAN is a dielectric-dependent global hybrid on r²SCAN, whose 41.7% of exact exchange is the inverse of r²SCAN's optical permittivity. G₀W₀ gives only the slope of the host's gap, on r²SCAN's orbitals and lattice and among 4×4×2 k-points, and warned that its gap or screening isn't converged. Each relaxed cell was searched for lower electronic states, with an open shell's net spin held. A strained one starts from the unstrained structure and magnetic order, so another form may come lower under strain. Dipoles come from the stress less the perfect supercell's, averaged over the defect's own symmetry. Charged formation energies have Kumagai and Oba's correction, with r²SCAN's static permittivity and its slope in the strain. Their dipoles take the band edge's own slope, in place of the program's estimated offset.", "known_error": "Against measurements, and as a share of their mean size, HSE06 missed the volumes of 12 dopants in Si, Ge, GaAs and diamond by 20% on average, the pressure shifts of 16 levels in Si, Ge, GaAs and InP by 19%, and the traceless dipoles of 6 defects in Si and diamond by 26%, with every clear sign right. Most of those levels' shifts are largely the band's own. No other host was checked, and so no oxide or nitride.", "definitions": "Strain and stress are positive in tension. The conventional cell's a lies along x and its b in the plane of x and y, and tensors are listed as xx, yy, zz, yz, xz and xy. The elastic dipole is minus the formation energy's slope in the strain, with the atoms' chemical potentials fixed. The relaxation volume is that energy's slope in the pressure, where 1 Å³ is 6.24 meV/GPa. It's the crystal's change of volume at a fixed number of sites. An atom's listed neighbours are only its nearest, and may leave out bonds that are over about a tenth longer. A charged defect's values depend on where its electrons go, and have the Fermi level tied to the valence band's top unless they name the conduction band. Where a strain splits either edge, dipoles and slopes take its mean, while the series takes the highest valence state and the lowest conduction one. Under biaxial strain the crystal is a film on the named plane with a free face, and under uniaxial stress a bar along the named direction with free sides, both by linear elasticity. Slopes are for the printed orientation under each equivalent plane or direction. The series takes at each sign the one that lowers the energy most, as if the defect could turn. Each charge is oriented and turned by itself, so the difference of two charges' printed slopes needn't be a level's. The values hold only for the printed form and its copies under the host's symmetry. Any form on an unlike site or along an unlike bond wasn't strained, though it can lie close in energy and have slopes of the other sign.", "notes": ["In this host relaxation volumes, and the slopes that follow from them, can depend on the supercell's size. In r²SCAN a larger supercell changed 5 of 14 tested states' relaxation volumes in this host by 12 to 26%.", "A charged state's volume from the pressure series' energies is rough in this host. A level that involves a strongly relaxed state can depend on the cell. ", "By the search it can also take the charge +1 and +2, at which it wasn't strained.", "All the methods share a supercell and k-point that needn't have the host's symmetry. Where an unpaired electron has nearly equal orbitals to choose from, that can pick one or turn the dipole."], "host_crystal": {"space_group": "P3_221", "a_b_c_Å": {"HSE06": [4.982, 4.982, 5.467], "DD-r²SCAN": [4.904, 4.904, 5.392], "r²SCAN": [4.919, 4.919, 5.416]}, "volume_per_atom_Å3": {"HSE06": 13.06, "DD-r²SCAN": 12.48, "r²SCAN": 12.61}, "bulk_modulus_GPa": {"HSE06": 32, "DD-r²SCAN": 36, "r²SCAN": 38}, "elastic_constants_in_HSE06_GPa": {"C11": 87, "C12": -3, "C13": 7, "C14": 20, "C24": -20, "C33": 94, "C44": 55, "C56": 20, "C66": 45}, "band_gap_eV": {"HSE06": 7.7, "DD-r²SCAN": 10.63, "r²SCAN": 6.61}, "gap_under_pressure_meV_per_GPa": {"HSE06": 105.0, "DD-r²SCAN": 129.0, "r²SCAN": 93.1, "G₀W₀": 77.2}, "dipole_to_add_per_unit_charge_for_the_conduction_band_in_HSE06_eV": [3.5, 3.5, 3.0, 0.0, 0.0, 0.0]}, "states": [{"charge": 0, "net_spin_μB": 1, "structure_in_HSE06": {"point_group_within_0.04_Å": "1", "in_words": "One N has 1 C at 1.43 Å and 1 Si at 1.74 Å, and lies 0.28 Å from a site of O, which in the perfect crystal has 2 neighbours at a mean 1.61 Å. One C has 3 O at 1.39 Å and 1 N at 1.43 Å, and lies on a site of Si, which in the perfect crystal has 4 neighbours at a mean 1.61 Å. The largest moments, in μB, are 0.76 on N.", "nearest_atoms_Å": ["N -0.03 -0.46 -0.56", "C -0.04 0.49 0.50", "O -0.46 1.72 0.01", "O -0.90 -0.01 1.47", "O 1.21 0.73 1.08", "Si 1.05 -1.66 -1.23"]}, "Bader_charges_and_volumes_in_HSE06": "N -1.17 e and 17.2 Å³; C +2.09 e and 2.6 Å³; the perfect host's O -1.68 e and 18.2 Å³; the perfect host's Si +3.35 e and 2.7 Å³", "elastic_dipole_eV": {"HSE06": [-8.1, -3.9, -7.7, 0.3, -0.3, 2.2], "DD-r²SCAN": [-7.8, -3.5, -7.4, 0.4, -0.2, 2.0], "r²SCAN": [-7.4, -3.3, -7.0, 0.4, 0.1, 2.0]}, "relaxation_volume_Å3": {"HSE06": -32.5, "DD-r²SCAN": -27.4, "r²SCAN": -24.2}, "slopes_of_the_formation_energy": {"meV_per_%_of_biaxial_strain": {"(0 0 1)": {"HSE06": 109, "DD-r²SCAN": 101, "r²SCAN": 90}}, "meV_per_%_of_strain_under_uniaxial_stress": {"[1 0 0]": {"HSE06": 76, "DD-r²SCAN": 70, "r²SCAN": 63}, "[1 1 0]": {"HSE06": 20, "DD-r²SCAN": 9, "r²SCAN": 5}, "[0 1 0]": {"HSE06": 61, "DD-r²SCAN": 51, "r²SCAN": 45}}}}, {"charge": -1, "net_spin_μB": 0, "structure_in_HSE06": {"point_group_within_0.1_Å": "1", "in_words": "One N has 1 C at 1.32 Å and 1 Si at 1.62 Å, and lies 0.28 Å from a site of O, which in the perfect crystal has 2 neighbours at a mean 1.61 Å. One C has 1 N at 1.32 Å and 3 O at 1.45 to 1.46 Å, and lies on a site of Si, which in the perfect crystal has 4 neighbours at a mean 1.61 Å. The host's other largest moves are O by 0.33 Å.", "nearest_atoms_Å": ["N 0.03 -0.41 -0.54", "C -0.10 0.43 0.48", "O 1.11 0.80 1.20", "O -0.63 1.73 0.12", "O -0.98 -0.05 1.54", "Si 0.94 -1.59 -1.19"]}, "Bader_charges_and_volumes_in_HSE06": "N -1.81 e and 19.6 Å³; C +1.96 e and 2.9 Å³", "elastic_dipole_eV": {"HSE06": [-5.8, -3.9, -6.5, 0.4, -1.2, 1.6], "DD-r²SCAN": [-6.1, -3.9, -6.8, 0.7, -1.2, 1.8], "r²SCAN": [-5.7, -3.5, -6.4, 0.8, -1.0, 1.7]}, "relaxation_volume_Å3": {"HSE06": -26.8, "DD-r²SCAN": -24.5, "r²SCAN": -21.3}, "relaxation_volume_with_the_Fermi_level_at_the_conduction_band_Å3": {"HSE06": -43.6, "DD-r²SCAN": -45.1, "r²SCAN": -36.2}, "slopes_of_the_formation_energy": {"meV_per_%_of_biaxial_strain": {"(0 0 1)": {"HSE06": 88, "DD-r²SCAN": 88, "r²SCAN": 77}}, "meV_per_%_of_strain_under_uniaxial_stress": {"[1 0 0]": {"HSE06": 53, "DD-r²SCAN": 53, "r²SCAN": 48}, "[1 1 0]": {"HSE06": 18, "DD-r²SCAN": 8, "r²SCAN": 5}, "[0 1 0]": {"HSE06": 55, "DD-r²SCAN": 52, "r²SCAN": 44}}}}], "levels": [{"transition": "(0/-1)", "above_the_valence_band_eV": {"HSE06": 3.92, "DD-r²SCAN": 5.89, "r²SCAN": 3.06}, "growth_of_its_distance_from_the_valence_band_meV_per_GPa": {"HSE06": 36, "DD-r²SCAN": 18, "r²SCAN": 18}, "growth_of_its_distance_from_the_conduction_band_meV_per_GPa": {"HSE06": 69, "DD-r²SCAN": 111, "r²SCAN": 75}}], "agreement_of_the_methods": "Each of the defect's volumes and slopes has 3 methods. Of the 13 that aren't close to zero, they agree on every sign, and their range is a median 20% of the largest size. They agree on the order of the charges' volumes. With r²SCAN in VASP at 600 eV, on the same lattice, elastic constants and k-points, the relaxation volume of the charge 0 is -24.9 Å³ against -24.2, which differs by 5% of the host's volume per atom. Its dipole's components change by up to 0.2 eV and its principal values by 0.2, of at most 8.2.", "series_in_HSE06": {"hydrostatic_pressure": {"volume_change_%": [-1.5, 0.0, 1.5], "pressure_GPa": [0.52, 0.0, -0.45], "band_gap_eV": [7.754, 7.702, 7.649], "charge_0": {"change_in_formation_energy_meV": [-96, 0, 100], "mean_distance_from_N_to_its_1_nearest_C_Å": [1.429, 1.429, 1.43], "mean_distance_from_C_to_its_3_nearest_O_Å": [1.392, 1.393, 1.393]}, "charge_-1": {"change_in_formation_energy_meV": [-80, 0, 77], "mean_distance_from_N_to_its_1_nearest_C_Å": [1.325, 1.323, 1.321], "mean_distance_from_C_to_its_1_nearest_N_Å": [1.325, 1.323, 1.321]}, "(0/-1)_above_the_valence_band_eV": [3.938, 3.921, 3.897]}, "biaxial_strain_on_(0 0 1)": {"strain_%": [-2.0, -1.0, 0.0, 1.0, 2.0], "stress_GPa": [-1.82, -0.88, 0.0, 0.78, 1.53], "volume_change_per_unit_strain": 1.85, "band_gap_eV": [7.834, 7.768, 7.702, 7.633, 7.55], "rise_of_the_valence_top_beyond_its_mean_slope_meV": [-1, -1, 0, 4, 21], "charge_0": {"change_in_formation_energy_meV": [-212, -108, 0, 112, 234], "mean_distance_from_N_to_its_1_nearest_C_Å": [1.427, 1.428, 1.429, 1.43, 1.431], "mean_distance_from_C_to_its_3_nearest_O_Å": [1.391, 1.392, 1.393, 1.393, 1.394]}, "charge_-1": {"change_in_formation_energy_meV": [-175, -88, 0, 84, 158], "mean_distance_from_N_to_its_1_nearest_C_Å": [1.327, 1.325, 1.323, 1.32, 1.317], "mean_distance_from_C_to_its_1_nearest_N_Å": [1.327, 1.325, 1.323, 1.32, 1.317]}, "(0/-1)_above_the_valence_band_eV": [3.958, 3.941, 3.921, 3.892, 3.845]}, "uniaxial_stress_along_[1 0 0]_unless_another_is_named": {"strain_%": [-1.0, 0.0, 1.0], "stress_GPa": [-0.8, 0.0, 0.8], "volume_change_per_unit_strain": 0.89, "band_gap_eV": [7.733, 7.702, 7.657], "rise_of_the_valence_top_beyond_its_mean_slope_meV": [0, 0, 13], "charge_0": {"direction": ["[1 0 0]", null, "[1 1 0]"], "change_in_formation_energy_meV": [-74, 0, 23], "mean_distance_from_N_to_its_1_nearest_C_Å": [1.429, 1.429, 1.43], "mean_distance_from_C_to_its_3_nearest_O_Å": [1.392, 1.393, 1.393]}, "charge_-1": {"direction": ["[0 1 0]", null, "[1 1 0]"], "change_in_formation_energy_meV": [-53, 0, 7], "mean_distance_from_N_to_its_1_nearest_C_Å": [1.325, 1.323, 1.322], "mean_distance_from_C_to_its_1_nearest_N_Å": [1.325, 1.323, 1.322]}, "(0/-1)_above_the_valence_band_eV": [3.942, 3.921, 3.905]}}, "run_times": ["HSE06 relaxation and search for lower states of the perfect supercell, in our DFT code (144 atoms): 24 s on one H200.", "HSE06 relaxation and search for lower states, in our DFT code, 2 runs (144 atoms): 30 to 34 s each on one H100.", "HSE06 relaxations and searches for lower states under strain of the perfect supercell, in our DFT code, 2 runs (144 atoms): 36 to 37 s each on one H100.", "HSE06 relaxations and searches for lower states under strain of the perfect supercell, in our DFT code, 3 runs (144 atoms): 38 to 68 s each on one H200.", "HSE06 relaxations and searches for lower states under strain, in our DFT code, 2 runs (144 atoms): 140 to 184 s each on one H100.", "DD-r²SCAN relaxation and search for lower states of the perfect supercell, in our DFT code (144 atoms): 47 s on one H200.", "DD-r²SCAN relaxation and search for lower states, in our DFT code, 2 runs (144 atoms): 36 to 45 s each on one H100.", "r²SCAN relaxation and search for lower states of the perfect supercell, in our DFT code (144 atoms): 97 s on 8 vCPUs (AMD EPYC).", "r²SCAN relaxation and search for lower states, in our DFT code, 2 runs (144 atoms): 276 to 399 s each on 8 vCPUs (AMD EPYC 9755, Intel Xeon)."]}